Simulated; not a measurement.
{"series": "Wet etching by F⁻ with NH₄⁺, with 3 further water molecules: Si–Si bonds of a centre with F in cages cut from silicon", "what_changes": "the site", "about": "These values are gathered from the members' own records, and the series may have further members that aren't given here. A pair of members is compared in the methods that have both. The methods disagree on it if two put it in opposite orders, each by more than any stated margin, and it's otherwise too close to tell if one is within that margin. Signs are counted likewise. A percentage is null where the mean size is within the margin. Agreement between methods doesn't show that they're right.", "quantities": [{"quantity": "the free-energy barrier at 25 °C, in kJ/mol, as the largest rise from the separate reactants, their complex or an intermediate", "methods_and_checks": ["Each cluster is a free molecule, whose name gives the bond that breaks after a dash, or as atoms 1 and 2 of its SMILES, and one step's rate isn't a film's etch rate. The functionals' values are def2-TZVPD single points by PySCF 2.15.1, in SMD water unless another continuum is named, on B3LYP-D4's structures, which a learned potential proposed, and with B3LYP-D4's vibrations. Any CCSD(T) is Psi4 1.11's DLPNO, with MP2's correction to the basis limit and ωB97M-V's solvation. The separate reactants are the cluster alone, and the etchant with its waters, each at 1 mol/L but for water, which is pure. Every method's barrier is along the path whose top is the lowest found by ωB97M-V, though it may start from a minimum beside that path, and every method's highest free energy is on that same path, which needn't be the lowest by the other methods. These calculations missed their check against measurements. ωB97M-V's barriers are 13 kJ/mol (17%) off on average for molecules in water, and order 49 of 53 clearly different pairs rightly, but its differences are about as far off as the measured ones are large. Against films' etch rates it's 27 kJ/mol (30%) off for Si, Ge and their compounds, and 44 (54%) too low for metals' oxides. It orders only 24 of 35 clear pairs of films rightly, and wrongly makes nitride faster than silica in dilute HF, and Ge slower than Si in H₂O₂.", "The etchant's parts start together, and the cost of bringing them together from a dilute bath is left out."], "members": [{"member": "SiF–Si at a corner of a ten-atom cage cut from silicon and capped with H, as on a (111) face", "note": "Associative. Its zero leaves out the coming together of F⁻ and NH₄⁺ from a dilute bath, whose free energy is −6 kJ/mol by ωB97M-V at 1 mol/L, from three waters round each. Its record lists a doubt.", "ωB97M-V": 85.9, "PBE0-D3(BJ)": 103.5, "r²SCAN-D4": 94.8, "LC-ωPBE-D3(BJ)": 119.5, "ωB97M-V in C-PCM": 82.1}, {"member": "SiF₂–Si on an edge of a ten-atom cage cut from silicon and capped with H, as on a (100) face", "note": "Associative. Its zero leaves out the coming together of F⁻ and NH₄⁺ from a dilute bath, whose free energy is −6 kJ/mol by ωB97M-V at 1 mol/L, from three waters round each.", "ωB97M-V": 48.6, "PBE0-D3(BJ)": 58.1, "r²SCAN-D4": 50.3, "LC-ωPBE-D3(BJ)": 79.0, "ωB97M-V in C-PCM": 46.9}], "agreement": {"margin": 4.0, "all methods": {"on_each_member's_sign": {"agree": 2, "disagree": 0}, "on_each_pair's_order": {"agree": 1, "disagree": 0}}, "PBE0-D3(BJ) against ωB97M-V": {"on_each_member's_sign": {"agree": 2, "disagree": 0}, "on_each_pair's_order": {"agree": 1, "disagree": 0}, "mean_difference": 13.5, "mean_absolute_difference_as_percent_of_the_mean_size": 20.1, "mean_absolute_difference_in_changes_between_members_as_percent_of_their_mean_size": 21.7}, "r²SCAN-D4 against ωB97M-V": {"on_each_member's_sign": {"agree": 2, "disagree": 0}, "on_each_pair's_order": {"agree": 1, "disagree": 0}, "mean_difference": 5.3, "mean_absolute_difference_as_percent_of_the_mean_size": 7.9, "mean_absolute_difference_in_changes_between_members_as_percent_of_their_mean_size": 19.3}, "LC-ωPBE-D3(BJ) against ωB97M-V": {"on_each_member's_sign": {"agree": 2, "disagree": 0}, "on_each_pair's_order": {"agree": 1, "disagree": 0}, "mean_difference": 32.0, "mean_absolute_difference_as_percent_of_the_mean_size": 47.6, "mean_absolute_difference_in_changes_between_members_as_percent_of_their_mean_size": 8.6}, "ωB97M-V in C-PCM against ωB97M-V": {"on_each_member's_sign": {"agree": 2, "disagree": 0}, "on_each_pair's_order": {"agree": 1, "disagree": 0}, "mean_difference": -2.75, "mean_absolute_difference_as_percent_of_the_mean_size": 4.1, "mean_absolute_difference_in_changes_between_members_as_percent_of_their_mean_size": 5.6}}}, {"quantity": "the path's highest free energy above the separate reactants at 25 °C, in kJ/mol", "methods_and_checks": ["Each cluster is a free molecule, whose name gives the bond that breaks after a dash, or as atoms 1 and 2 of its SMILES, and one step's rate isn't a film's etch rate. The functionals' values are def2-TZVPD single points by PySCF 2.15.1, in SMD water unless another continuum is named, on B3LYP-D4's structures, which a learned potential proposed, and with B3LYP-D4's vibrations. Any CCSD(T) is Psi4 1.11's DLPNO, with MP2's correction to the basis limit and ωB97M-V's solvation. The separate reactants are the cluster alone, and the etchant with its waters, each at 1 mol/L but for water, which is pure. Every method's barrier is along the path whose top is the lowest found by ωB97M-V, though it may start from a minimum beside that path, and every method's highest free energy is on that same path, which needn't be the lowest by the other methods. These calculations missed their check against measurements. ωB97M-V's barriers are 13 kJ/mol (17%) off on average for molecules in water, and order 49 of 53 clearly different pairs rightly, but its differences are about as far off as the measured ones are large. Against films' etch rates it's 27 kJ/mol (30%) off for Si, Ge and their compounds, and 44 (54%) too low for metals' oxides. It orders only 24 of 35 clear pairs of films rightly, and wrongly makes nitride faster than silica in dilute HF, and Ge slower than Si in H₂O₂.", "The etchant's parts start together, and the cost of bringing them together from a dilute bath is left out."], "members": [{"member": "SiF–Si at a corner of a ten-atom cage cut from silicon and capped with H, as on a (111) face", "ωB97M-V": 85.9, "PBE0-D3(BJ)": 103.5, "r²SCAN-D4": 94.8, "LC-ωPBE-D3(BJ)": 119.5, "ωB97M-V in C-PCM": 82.1}, {"member": "SiF₂–Si on an edge of a ten-atom cage cut from silicon and capped with H, as on a (100) face", "ωB97M-V": 47.2, "PBE0-D3(BJ)": 58.1, "r²SCAN-D4": 50.3, "LC-ωPBE-D3(BJ)": 79.0, "ωB97M-V in C-PCM": 45.3}], "agreement": {"margin": 4.0, "all methods": {"on_each_member's_sign": {"agree": 2, "disagree": 0}, "on_each_pair's_order": {"agree": 1, "disagree": 0}}, "PBE0-D3(BJ) against ωB97M-V": {"on_each_member's_sign": {"agree": 2, "disagree": 0}, "on_each_pair's_order": {"agree": 1, "disagree": 0}, "mean_difference": 14.2, "mean_absolute_difference_as_percent_of_the_mean_size": 21.4, "mean_absolute_difference_in_changes_between_members_as_percent_of_their_mean_size": 17.3}, "r²SCAN-D4 against ωB97M-V": {"on_each_member's_sign": {"agree": 2, "disagree": 0}, "on_each_pair's_order": {"agree": 1, "disagree": 0}, "mean_difference": 6.0, "mean_absolute_difference_as_percent_of_the_mean_size": 9.0, "mean_absolute_difference_in_changes_between_members_as_percent_of_their_mean_size": 15.0}, "LC-ωPBE-D3(BJ) against ωB97M-V": {"on_each_member's_sign": {"agree": 2, "disagree": 0}, "on_each_pair's_order": {"agree": 1, "disagree": 0}, "mean_difference": 32.7, "mean_absolute_difference_as_percent_of_the_mean_size": 49.1, "mean_absolute_difference_in_changes_between_members_as_percent_of_their_mean_size": 4.7}, "ωB97M-V in C-PCM against ωB97M-V": {"on_each_member's_sign": {"agree": 2, "disagree": 0}, "on_each_pair's_order": {"agree": 1, "disagree": 0}, "mean_difference": -2.85, "mean_absolute_difference_as_percent_of_the_mean_size": 4.3, "mean_absolute_difference_in_changes_between_members_as_percent_of_their_mean_size": 4.9}}}]}